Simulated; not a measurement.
{"formula": "ScPtZn4", "space_group": "Pmma", "property": "Bader charges", "method": {"name": "r²SCAN, with Bader's analysis of the density", "program": "our DFT code", "known_error": "In our tests on over 100 crystals, our DFT code's and VASP's mean charges of an element differed by 0.01 e in the median, and by about 0.3 e at most, in perchlorates, where our DFT code's match a calculation with all the electrons."}, "notes": ["Sites are numbered by element in the order of the structure's list, and are given only where an element's atoms differ by 0.05 e or more.", "A Bader charge is not an oxidation state: in a salt it's usually smaller, and in an alloy it also counts how the atoms share the space.", "Our own script averages the atoms' charges, and gives any maximum of the density on a bond between two like atoms of a non-metal or metalloid to those atoms.", "Electrons between the atoms, as in an electride, count as an atom's unless the density has a maximum there.", "The values leave out spin–orbit coupling."], "values": {"mean_charges_e": {"Sc": 1.57, "Pt": -1.36, "Zn": -0.05}, "charges_of_unlike_sites_e": {"Zn1": 0.19, "Zn2": -0.15, "Zn3": -0.12}, "mean_basin_volumes_Å3": {"Sc": 12.2, "Pt": 22.3, "Zn": 16.0}}, "structure": {"cell": {"a": 7.885, "b": 3.714, "c": 6.72}, "sites": [["Sc", "2e", 0.25, 0, 0.3886], ["Pt", "2e", 0.25, 0, 0.7813], ["Zn", "2a", 0, 0, 0], ["Zn", "2f", 0.25, 0.5, 0.066], ["Zn", "4j", 0.0362, 0.5, 0.6861]], "relaxed_in": "r²SCAN", "starting_structure": "a guess, made by putting other elements into a known structure and scaling its cell"}, "ground_state": {"method": "r²SCAN", "program": "our DFT code", "energy_above_hull_meV_per_atom": 84, "magnetic_order": "none"}, "run_times": {"this_property": ["Our DFT code, r²SCAN single point with Bader charges (12 atoms, 480 k-points): 14 s on 16 vCPUs (Intel Xeon)."]}}